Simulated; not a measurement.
{"property": "energy of slip along a plane", "host": "Ga2O3", "host_structure": "β-phase", "slip": "slip by [0 1 0] on (1 0 0)", "series": ["The slip by [0 1 0] on (1 0 0) in β-phase crystals", "Slip in β-phase Ga2O3"], "definition": "It's the generalised stacking-fault energy: the excess over the perfect crystal, for each unit of area, as the crystal above a plane slips on that below. Its highest value is the unstable fault energy, and isn't a dislocation's Peierls barrier. On the straight path the atoms and the cell relax only along the normal. Its second half mirrors its first. On the free path they also relax sideways, at right angles to the vector. No atom relaxes along the vector, and the plane keeps its smallest cell, so a lower route may exist. This slip was chosen for its wide gap and short vector, and needn't be one that the crystal uses. Where the plane has unlike gaps between its layers of atoms, the curve is for one of them, which the structure shows.", "method": "r²SCAN, with plane waves and PAW, in a leaning periodic cell of 40 atoms with no vacuum, and one slip plane in its 24 Å. The learned potential PET-MAD mapped 121 shifts, up to 1.1 Å to either side of the straight path, in each of 3 gaps between atomic planes, and chose the gap. Its lowest route gave the free path's starts. The plane waves faded out smoothly about a cutoff of 540 eV, with Gaussian smearing of 0.05 eV, and energies are taken to zero width. It was relaxed on 9×5×1 (generalised) k-points, and its energy is on 15×8×1 (generalised). The DFT code's search for lower electronic states ran on each final structure, and included magnetic ones. HSE06, PBEsol and LDA repeated the highest points as single points on r²SCAN's structures, at 510, 510 and 510 eV. The structures were scaled by 1.002 for PBEsol and 0.992 for LDA, which brings the pure host to that functional's own volume. HSE06 took the coarser mesh, and its energies add r²SCAN's change from that to the finer one. There is no spin–orbit coupling, and no vibration or temperature. Neighbours are listed out to 2.24 Å, or to 1.22 times the nearest one's distance if that is more.", "known_errors": "The energy of slip hasn't been checked against measurements. Cells half as long again moved six curves' tops by 0.3% on average. A search on a wider grid, with about four times the points, found no lower unbroken path for any of 20 curves drawn at random.", "geometry_r2SCAN": {"vector_in_the_printed_cells_ang": [3.04, 0.0, 0.0], "its_length_ang": 3.04, "gap_between_the_atomic_planes_ang": 1.825}, "straight_path": {"highest_energy_mJ_per_m2": {"r2SCAN": 1451, "HSE06": 1331, "PBEsol": 1362, "LDA": 1545}, "agreement": "The methods agree on the sign. They span 214, or 15% of their mean size.", "its_share_of_the_vector": 0.5, "steepest_slope_r2SCAN_GPa": 20.65, "curve_r2SCAN": {"share_of_the_vector": [0.083, 0.167, 0.25, 0.333, 0.417, 0.5], "energy_mJ_per_m2": [152, 567, 1064, 1334, 1427, 1451], "restoring_stress_GPa": [11.76, 19.95, 16.48, 6.01, 1.98, 0.0], "expansion_along_the_normal_ang": [0.02, 0.08, 0.28, 0.65, 0.88, 0.95], "gap_on_the_mesh_eV": [3.22, 3.08, 2.85, 2.72, 2.71, 2.7], "shortest_distance_across_the_plane_ang": ["Ga–O 2.04", "O–Ga 2.14", "O–Ga 2.43", "O–O 2.78", "O–O 2.95", "O–O 3.01"]}, "at_the_highest_point_r2SCAN": {"on_the_coarser_mesh_mJ_per_m2": 1451, "nearest_inequivalent_atoms": [{"element": "O", "height_ang": -3.54, "neighbours_ang": "2 Ga at 1.834, 1 Ga at 1.902", "bader_charge_e": -1.33}, {"element": "O", "height_ang": -3.39, "neighbours_ang": "2 Ga at 1.851, 1 Ga at 1.946", "bader_charge_e": -1.33}, {"element": "Ga", "height_ang": -2.33, "neighbours_ang": "4 O at 1.849", "bader_charge_e": 1.94}, {"element": "Ga", "height_ang": -1.64, "neighbours_ang": "1 O at 1.902, 2 O at 1.953, 2 O at 2.085", "bader_charge_e": 1.97}, {"element": "O", "height_ang": -1.43, "neighbours_ang": "1 Ga at 1.847, 2 Ga at 1.953", "bader_charge_e": -1.29}, {"element": "O", "height_ang": -1.38, "neighbours_ang": "1 Ga at 1.849, 2 Ga at 2.085", "bader_charge_e": -1.29}], "cell_ang": [[3.04, 0.0, 0.0], [0.0, 5.809, 0.0], [-1.52, -0.04, 24.76]], "atoms_ang": ["O 1.520 1.580 0.435", "O 1.520 4.193 0.543", "Ga 0.000 2.984 0.610", "Ga 1.520 5.804 1.419", "O 0.000 0.037 2.452", "O 0.000 2.848 2.544", "Ga 1.520 2.890 3.579", "Ga 0.000 5.709 4.383", "O 1.520 4.500 4.456", "O 1.520 1.304 4.562", "O 0.000 0.118 6.381", "O 0.000 2.731 6.480", "Ga 1.520 1.522 6.573", "Ga 0.000 4.341 7.341", "O 1.520 4.384 8.367", "O 1.520 1.385 8.514", "Ga 0.000 1.428 9.570", "Ga 1.520 4.247 10.264", "O 0.000 3.038 10.474", "O 0.000 5.651 10.521", "O 0.000 4.465 13.285", "O 0.000 1.268 13.332", "Ga 1.520 0.060 13.541", "Ga 0.000 2.879 14.235", "O 1.520 2.921 15.292", "O 1.520 5.732 15.439", "Ga 0.000 5.774 16.465", "Ga 1.520 2.785 17.233", "O 0.000 1.576 17.325", "O 0.000 4.189 17.425", "O 1.520 3.002 19.243", "O 1.520 5.615 19.350", "Ga 0.000 4.406 19.422", "Ga 1.520 1.417 20.227", "O 0.000 1.459 21.262", "O 0.000 4.270 21.354", "Ga 1.520 4.312 22.387", "Ga 0.000 1.322 23.195", "O 1.520 0.113 23.263", "O 1.520 2.726 23.371"]}}, "free_path": {"highest_energy_mJ_per_m2": {"r2SCAN": 1249, "HSE06": 1098, "PBEsol": 1166, "LDA": 1352}, "agreement": "The methods agree on the sign. They span 254, or 21% of their mean size.", "its_share_of_the_vector": 0.5, "curve_r2SCAN": {"share_of_the_vector": [0.083, 0.167, 0.25, 0.333, 0.417, 0.5, 0.583, 0.667, 0.75, 0.833, 0.917], "energy_mJ_per_m2": [152, 565, 1006, 1176, 1234, 1249, 1234, 1176, 1006, 565, 152], "restoring_stress_GPa": [11.73, 19.66, 11.55, 3.69, 1.26, 0.0, -1.26, -3.69, -11.55, -19.66, -11.73], "expansion_along_the_normal_ang": [0.02, 0.09, 0.38, 0.77, 0.98, 1.06, 0.98, 0.77, 0.38, 0.09, 0.02], "move_to_the_side_ang": [0.0, -0.01, -0.01, 0.02, 0.05, 0.07, 0.05, 0.02, -0.01, -0.01, 0.0], "gap_on_the_mesh_eV": [3.22, 3.07, 2.87, 2.81, 2.81, 2.82, 2.81, 2.81, 2.87, 3.07, 3.22], "shortest_distance_across_the_plane_ang": ["Ga–O 2.04", "O–Ga 2.15", "O–Ga 2.59", "O–O 2.89", "O–O 3.05", "O–O 3.10", "O–O 3.05", "O–O 2.89", "O–Ga 2.59", "O–Ga 2.15", "Ga–O 2.04"]}, "at_the_highest_point_r2SCAN": {"on_the_coarser_mesh_mJ_per_m2": 1249, "nearest_inequivalent_atoms": [{"element": "O", "height_ang": -3.63, "neighbours_ang": "2 Ga at 1.830, 1 Ga at 1.896", "bader_charge_e": -1.34}, {"element": "O", "height_ang": -3.42, "neighbours_ang": "2 Ga at 1.853, 1 Ga at 1.955", "bader_charge_e": -1.33}, {"element": "Ga", "height_ang": -2.36, "neighbours_ang": "2 O at 1.853, 2 O at 1.863", "bader_charge_e": 1.94}, {"element": "O", "height_ang": -1.5, "neighbours_ang": "1 Ga at 1.862, 2 Ga at 1.980", "bader_charge_e": -1.3}, {"element": "O", "height_ang": -1.47, "neighbours_ang": "1 Ga at 1.864, 2 Ga at 1.996", "bader_charge_e": -1.3}, {"element": "Ga", "height_ang": 1.73, "neighbours_ang": "1 O at 1.896, 2 O at 1.980, 2 O at 1.996", "bader_charge_e": 1.99}], "cell_ang": [[3.04, 0.0, 0.0], [0.0, 5.809, 0.0], [-1.52, 0.026, 24.862]], "atoms_ang": ["O 1.520 1.550 0.390", "O 1.520 4.158 0.493", "Ga 0.000 2.949 0.568", "Ga 1.520 5.769 1.367", "O 0.000 0.000 2.399", "O 0.000 2.819 2.502", "Ga 1.520 2.859 3.539", "Ga 0.000 5.691 4.329", "O 1.520 4.470 4.418", "O 1.520 1.265 4.509", "O 0.000 0.091 6.336", "O 0.000 2.670 6.421", "Ga 1.520 1.470 6.539", "Ga 0.000 4.290 7.259", "O 1.520 4.326 8.277", "O 1.520 1.371 8.492", "Ga 0.000 1.384 9.552", "Ga 1.520 4.287 10.173", "O 0.000 3.040 10.403", "O 0.000 5.553 10.440", "O 0.000 4.564 13.377", "O 0.000 1.269 13.413", "Ga 1.520 0.022 13.643", "Ga 0.000 2.925 14.264", "O 1.520 2.937 15.324", "O 1.520 5.792 15.539", "Ga 0.000 5.828 16.558", "Ga 1.520 2.838 17.277", "O 0.000 1.639 17.395", "O 0.000 4.218 17.480", "O 1.520 3.043 19.307", "O 1.520 5.647 19.398", "Ga 0.000 4.426 19.487", "Ga 1.520 1.449 20.278", "O 0.000 1.489 21.314", "O 0.000 4.308 21.417", "Ga 1.520 4.349 22.449", "Ga 0.000 1.360 23.249", "O 1.520 0.151 23.323", "O 1.520 2.759 23.426"]}}, "perfect_crystal_r2SCAN": {"space_group": "C2/m (12)", "unstrained_cell_to_which_the_indices_refer": {"a_ang": 12.257, "b_ang": 3.04, "c_ang": 5.809, "alpha": 90.0, "beta": 103.805, "gamma": 90.0}, "bulk_modulus_at_fixed_shape_and_sites_GPa": 212, "unstrained_gap_eV": 3.02, "atoms": [{"element": "O", "neighbours_ang": "1 Ga at 1.867, 1 Ga at 2.011, 2 Ga at 2.076", "bader_charge_e": -1.33}, {"element": "O", "neighbours_ang": "1 Ga at 1.834, 2 Ga at 1.943", "bader_charge_e": -1.33}, {"element": "Ga", "neighbours_ang": "3 O at 1.942, 1 O at 2.011, 2 O at 2.076", "bader_charge_e": 2.03}, {"element": "Ga", "neighbours_ang": "3 O at 1.837, 1 O at 1.867", "bader_charge_e": 1.96}, {"element": "O", "neighbours_ang": "2 Ga at 1.838, 1 Ga at 1.939", "bader_charge_e": -1.33}]}, "run_times": ["r²SCAN relaxation of the perfect crystal, in the DFT code (10 atoms): 95 s on 8 vCPUs (AMD EPYC).", "a search of paths of slip on the learned potential PET-MAD (20 atoms): 107 s on 16 vCPUs (AMD EPYC).", "r²SCAN single points of the perfect crystal, in the DFT code (40 atoms): 83 s on 8 vCPUs (AMD EPYC).", "r²SCAN relaxations and single points along a slip, in the DFT code, 17 runs (40 atoms): 125 to 477 s each on 16 vCPUs (AMD EPYC, AMD EPYC 9755, Intel Xeon, Intel Xeon 6975P-C, Intel Xeon Platinum 8488C).", "HSE06 single points on r²SCAN's structures, in the DFT code (40 atoms): 704 s on 16 vCPUs (AMD EPYC).", "PBEsol search for the perfect crystal's volume, in the DFT code (10 atoms): 136 s on 8 vCPUs (Intel Xeon).", "PBEsol single points on r²SCAN's structures, in the DFT code (40 atoms): 309 s on 16 vCPUs (Intel Xeon).", "LDA search for the perfect crystal's volume, in the DFT code (10 atoms): 134 s on 8 vCPUs (Intel Xeon).", "LDA single points on r²SCAN's structures, in the DFT code (40 atoms): 168 s on 16 vCPUs (AMD EPYC)."]}